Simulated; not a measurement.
{"formula": "Y6Ni13Al4", "space_group": "Im-3m", "property": "Bader charges", "method": {"name": "r²SCAN, with Bader's analysis of the density", "program": "our DFT code", "known_error": "In our tests on over 100 crystals, our DFT code's and VASP's mean charges of an element differed by 0.01 e in the median, and by about 0.3 e at most, in perchlorates, where our DFT code's match a calculation with all the electrons."}, "notes": ["Sites are numbered by element in the order of the structure's list, and are given only where an element's atoms differ by 0.05 e or more.", "A Bader charge is not an oxidation state: in a salt it's usually smaller, and in an alloy it also counts how the atoms share the space.", "Our own script averages the atoms' charges, and gives any maximum of the density on a bond between two like atoms of a non-metal or metalloid to those atoms.", "Electrons between the atoms, as in an electride, count as an atom's unless the density has a maximum there."], "structure": {"cell": {"a": 8.935}, "sites": [["Y", "12e", 0.2995, 0, 0], ["Ni", "2a", 0, 0, 0], ["Ni", "24h", 0, 0.3311, 0.3311], ["Al", "8c", 0.25, 0.25, 0.25]], "relaxed_in": "r²SCAN", "starting_structure": "a guess, made by putting other elements into another crystal's structure, and relaxing or resizing it with learned potentials"}, "values": {"mean_charges_e": {"Y": 1.59, "Ni": -1.14, "Al": 1.31}, "charges_of_unlike_sites_e": {"Ni1": -1.8, "Ni2": -1.08}, "mean_basin_volumes_Å3": {"Y": 14.5, "Ni": 17.6, "Al": 10.0}}, "ground_state": {"method": "r²SCAN", "program": "our DFT code", "energy_above_hull_meV_per_atom": 9, "magnetic_order": "none"}, "run_times": {"this_property": ["Our DFT code, r²SCAN single point with Bader charges (23 atoms, 7×7×7 k-mesh): 23 s on 16 vCPUs (Intel Xeon)."]}}